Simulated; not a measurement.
{"series": "O replaced by 2 X (3.4 per nm², or 6 for each (1×1) cell of the unreconstructed face), on bare bixbyite In₂O₃(111)", "what_changes": "the halogen X", "about": "These values are gathered from the members' own records, and the series may have further members that aren't given here. A pair of members is compared in the methods that have both. The methods disagree on it if two put it in opposite orders, each by more than any stated margin, and it's otherwise too close to tell if one is within that margin. Signs are counted likewise. A percentage is null where the mean size is within the margin. Agreement between methods doesn't show that they're right.", "quantities": [{"quantity": "the mean energy of O(surface) + 2 HX(g) → 2 X(surface) + H₂O(g), in eV", "methods_and_checks": ["r²SCAN+rVV10, on the lowest structures that a search on learned potentials and DFT's relaxations found. A mean or a change counts from the starting surface. RPBE, rev-vdW-DF2 and HSE06 are single points on the r²SCAN+rVV10 structures and lattice, and of those only rev-vdW-DF2 has dispersion. The cell keeps the untreated lattice, so a modified layer can be strained. Energies have no zero-point, thermal or spin–orbit terms, and none is a barrier. These values haven't been checked against measurements."], "members": [{"member": "F", "note": "Back bonds broken in the cell, besides those of the atoms that were exchanged: 0. Added atoms that lie beneath a neighbour: 2.", "r²SCAN+rVV10": -1.92, "RPBE": -1.26, "rev-vdW-DF2": -1.55, "HSE06": -1.6}, {"member": "Cl", "note": "Back bonds broken in the cell, besides those of the atoms that were exchanged: 2. Added atoms that lie beneath a neighbour: 0. New bonds among the surface's own atoms: 2 In–O.", "r²SCAN+rVV10": -2.39, "RPBE": -1.36, "rev-vdW-DF2": -2.06, "HSE06": -2.01}, {"member": "Br", "note": "Back bonds broken in the cell, besides those of the atoms that were exchanged: 1. Added atoms that lie beneath a neighbour: 1. Atoms other than H, N, O, S and halogens that lie over 1.2 Å from the starting places that they best match: 1 In (up to 6.1 Å; 1 lifted by over 1.5 Å, and at most 2.9). New bonds among the surface's own atoms: 1 In–O.", "r²SCAN+rVV10": -2.63, "RPBE": -1.69, "rev-vdW-DF2": -2.33, "HSE06": -2.33}], "agreement": {"margin": 0.03, "all methods": {"on_each_member's_sign": {"agree": 3, "disagree": 0}, "on_each_pair's_order": {"agree": 3, "disagree": 0}}, "RPBE against r²SCAN+rVV10": {"on_each_member's_sign": {"agree": 3, "disagree": 0}, "on_each_pair's_order": {"agree": 3, "disagree": 0}, "mean_difference": 0.877, "mean_absolute_difference_as_percent_of_the_mean_size": 37.9, "mean_absolute_difference_in_changes_between_members_as_percent_of_their_mean_size": 52.1}, "rev-vdW-DF2 against r²SCAN+rVV10": {"on_each_member's_sign": {"agree": 3, "disagree": 0}, "on_each_pair's_order": {"agree": 3, "disagree": 0}, "mean_difference": 0.333, "mean_absolute_difference_as_percent_of_the_mean_size": 14.4, "mean_absolute_difference_in_changes_between_members_as_percent_of_their_mean_size": 9.9}, "HSE06 against r²SCAN+rVV10": {"on_each_member's_sign": {"agree": 3, "disagree": 0}, "on_each_pair's_order": {"agree": 3, "disagree": 0}, "mean_difference": 0.333, "mean_absolute_difference_as_percent_of_the_mean_size": 14.4, "mean_absolute_difference_in_changes_between_members_as_percent_of_their_mean_size": 11.3}}}, {"quantity": "the rise of the vacuum level over the slab's inside, in eV", "methods_and_checks": ["r²SCAN+rVV10, on the lowest structures that a search on learned potentials and DFT's relaxations found. A mean or a change counts from the starting surface. RPBE, rev-vdW-DF2 and HSE06 are single points on the r²SCAN+rVV10 structures and lattice, and of those only rev-vdW-DF2 has dispersion. The cell keeps the untreated lattice, so a modified layer can be strained. Energies have no zero-point, thermal or spin–orbit terms, and none is a barrier. These values haven't been checked against measurements. A rebuilt layer's shift of levels depends on the structure that its search ended in, which all the methods share. In 76 such layers a second search moved it by a mean 22% (0.24 eV) in r²SCAN+rVV10, and by up to 2 eV, with a change of sign. It moved 78 plain overlayers' shifts by a mean 4%, and seven of those by 0.05 to 0.5 eV."], "members": [{"member": "F", "r²SCAN+rVV10": 0.66, "RPBE": 0.67, "rev-vdW-DF2": 0.65, "HSE06": 0.71}, {"member": "Cl", "r²SCAN+rVV10": 0.73, "RPBE": 0.76, "rev-vdW-DF2": 0.65, "HSE06": 0.8}, {"member": "Br", "r²SCAN+rVV10": 1.1, "RPBE": 1.08, "rev-vdW-DF2": 0.93, "HSE06": 1.18}], "agreement": {"margin": 0.03, "all methods": {"on_each_member's_sign": {"agree": 3, "disagree": 0}, "on_each_pair's_order": {"agree": 2, "disagree": 0, "too_close_to_tell": 1}}, "RPBE against r²SCAN+rVV10": {"on_each_member's_sign": {"agree": 3, "disagree": 0}, "on_each_pair's_order": {"agree": 3, "disagree": 0}, "mean_difference": 0.00667, "mean_absolute_difference_as_percent_of_the_mean_size": 2.4, "mean_absolute_difference_in_changes_between_members_as_percent_of_their_mean_size": 11.4}, "rev-vdW-DF2 against r²SCAN+rVV10": {"on_each_member's_sign": {"agree": 3, "disagree": 0}, "on_each_pair's_order": {"agree": 2, "disagree": 0, "too_close_to_tell": 1}, "mean_difference": -0.0867, "mean_absolute_difference_as_percent_of_the_mean_size": 10.4, "mean_absolute_difference_in_changes_between_members_as_percent_of_their_mean_size": 36.4}, "HSE06 against r²SCAN+rVV10": {"on_each_member's_sign": {"agree": 3, "disagree": 0}, "on_each_pair's_order": {"agree": 3, "disagree": 0}, "mean_difference": 0.0667, "mean_absolute_difference_as_percent_of_the_mean_size": 8.0, "mean_absolute_difference_in_changes_between_members_as_percent_of_their_mean_size": 6.8}}}, {"quantity": "the energy to take off InX₃(g), in eV", "methods_and_checks": ["r²SCAN+rVV10. Each value is one local removal from the lowest structure that a search found, with ligands from within 5 Å. What stays behind was only relaxed, so a value is an upper bound, and can jump by several eV between members with the atom that was within reach and how well its hole heals. All the methods share those structures, so their agreement doesn't make such a jump a trend in etching. None has been checked against a measurement. RPBE, rev-vdW-DF2 and HSE06 are single points on the r²SCAN+rVV10 structures and lattice, and of those only rev-vdW-DF2 has dispersion. The cell keeps the untreated lattice, so a modified layer can be strained. Energies have no zero-point, thermal or spin–orbit terms, and none is a barrier."], "members": [{"member": "F", "note": "Bonds cut: 3 In–O and 4 In–F. It had 3 of its 3 ligands already.", "r²SCAN+rVV10": 5.94, "RPBE": 3.1, "rev-vdW-DF2": 4.86, "HSE06": 4.46}, {"member": "Cl", "note": "Bonds cut: 3 In–O and 5 In–Cl. It had 3 of its 3 ligands already.", "r²SCAN+rVV10": 4.97, "RPBE": 1.67, "rev-vdW-DF2": 4.03, "HSE06": 3.19}, {"member": "Br", "note": "Bonds cut: 1 In–O and 1 In–Br. It had 3 of its 3 ligands already.", "r²SCAN+rVV10": 2.34, "RPBE": 0.61, "rev-vdW-DF2": 1.93, "HSE06": 1.35}], "agreement": {"margin": 0.03, "all methods": {"on_each_member's_sign": {"agree": 3, "disagree": 0}, "on_each_pair's_order": {"agree": 3, "disagree": 0}}, "RPBE against r²SCAN+rVV10": {"on_each_member's_sign": {"agree": 3, "disagree": 0}, "on_each_pair's_order": {"agree": 3, "disagree": 0}, "mean_difference": -2.62, "mean_absolute_difference_as_percent_of_the_mean_size": 59.4, "mean_absolute_difference_in_changes_between_members_as_percent_of_their_mean_size": 43.6}, "rev-vdW-DF2 against r²SCAN+rVV10": {"on_each_member's_sign": {"agree": 3, "disagree": 0}, "on_each_pair's_order": {"agree": 3, "disagree": 0}, "mean_difference": -0.81, "mean_absolute_difference_as_percent_of_the_mean_size": 18.3, "mean_absolute_difference_in_changes_between_members_as_percent_of_their_mean_size": 18.6}, "HSE06 against r²SCAN+rVV10": {"on_each_member's_sign": {"agree": 3, "disagree": 0}, "on_each_pair's_order": {"agree": 3, "disagree": 0}, "mean_difference": -1.42, "mean_absolute_difference_as_percent_of_the_mean_size": 32.1, "mean_absolute_difference_in_changes_between_members_as_percent_of_their_mean_size": 21.9}}}]}